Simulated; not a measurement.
{"property": "how strain changes a point defect's energies", "host": "monoclinic ZrO2", "formula": "ZrO2", "defect": "an interstitial H", "symbol": "H_i", "method": "Plane-wave PAW DFT, in a supercell of 144 sites with one k-point away from Γ, Gaussian smearing of 0.01 eV and no symmetry, at 0 K and without vibrations, dispersion or spin–orbit coupling. Each charge starts from its own lowest site, structure and spin, which a search of many sites, rebonded shapes and random moves had found in r²SCAN and HSE06, without strain and with an older build. HSE06 relaxed the atoms to 0.005 eV/Å without strain, and to 0.01 at each strain of the series. DD-r²SCAN and r²SCAN each moved the atoms again, without strain. Each method has its own lattice and elastic constants, and its cutoff's middle is 510 eV in HSE06, 570 eV in DD-r²SCAN and 570 eV in r²SCAN. DD-r²SCAN is a dielectric-dependent global hybrid on r²SCAN, whose 20.6% of exact exchange is the inverse of r²SCAN's optical permittivity. Each relaxed cell was searched for lower electronic states. A strained one starts from the unstrained structure and magnetic order, so another form may come lower under strain. Dipoles come from the stress less the perfect supercell's, averaged over the defect's own symmetry. Charged formation energies have Kumagai and Oba's correction, with r²SCAN's static permittivity and its slope in the strain. Their dipoles take the band edge's own slope, in place of the program's estimated offset.", "known_error": "Against measurements, and as a share of their mean size, HSE06 missed the volumes of 12 dopants in Si, Ge, GaAs and diamond by 20% on average, the pressure shifts of 16 levels in Si, Ge, GaAs and InP by 19%, and the traceless dipoles of 6 defects in Si and diamond by 26%, with every clear sign right. Most of those levels' shifts are largely the band's own. No other host was checked, and so no oxide or nitride.", "definitions": "Strain and stress are positive in tension. The conventional cell's a lies along x and its b in the plane of x and y, and tensors are listed as xx, yy, zz, yz, xz and xy. The elastic dipole is minus the formation energy's slope in the strain, with the atoms' chemical potentials fixed. The relaxation volume is that energy's slope in the pressure, where 1 Å³ is 6.24 meV/GPa. It's the crystal's change of volume at a fixed number of sites. An atom's listed neighbours are only its nearest, and may leave out bonds that are over about a tenth longer. A charged defect's values depend on where its electrons go, and have the Fermi level tied to the valence band's top unless they name the conduction band. Where a strain splits either edge, dipoles and slopes take its mean, while the series takes the highest valence state and the lowest conduction one. Under biaxial strain the crystal is a film on the named plane with a free face, and under uniaxial stress a bar along the named direction with free sides, both by linear elasticity. The values hold only for the printed form and its copies under the host's symmetry. Any form on an unlike site or along an unlike bond wasn't strained, though it can lie close in energy and have slopes of the other sign.", "notes": ["At a biaxial strain of -2% in HSE06, the charge -1 may have changed its form, as an atom moved 0.44 Å."], "host_crystal": {"space_group": "P2_1/c", "a_b_c_Å": {"HSE06": [5.15, 5.197, 5.323], "DD-r²SCAN": [5.135, 5.199, 5.305], "r²SCAN": [5.153, 5.225, 5.33]}, "β_in_HSE06_degrees": 99.6, "volume_per_atom_Å3": {"HSE06": 11.71, "DD-r²SCAN": 11.65, "r²SCAN": 11.8}, "bulk_modulus_GPa": {"HSE06": 203, "DD-r²SCAN": 185, "r²SCAN": 176}, "elastic_constants_in_HSE06_GPa": {"C11": 344, "C12": 177, "C13": 107, "C15": 45, "C22": 393, "C23": 170, "C25": -6, "C33": 293, "C35": 1, "C44": 87, "C46": -10, "C55": 92, "C66": 130}, "band_gap_eV": {"HSE06": 5.3, "DD-r²SCAN": 6.02, "r²SCAN": 4.15}, "gap_under_pressure_meV_per_GPa": {"HSE06": -3.6, "DD-r²SCAN": 1.9, "r²SCAN": 0.8}, "dipole_to_add_per_unit_charge_for_the_conduction_band_in_HSE06_eV": [0.1, 3.7, -3.5, 0.0, -2.1, 0.0]}, "states": [{"charge": 1, "net_spin_μB": 0, "structure_in_HSE06": {"point_group_within_0.1_Å": "1", "in_words": "One H lies between the sites, with 1 O at 0.97 Å.", "nearest_atoms_Å": ["H 0.00 0.00 0.00", "O -0.36 0.77 0.47"]}, "Bader_charges_and_volumes_in_HSE06": "H +0.60 e and 1.6 Å³; the perfect host's O -1.36 e and 12.7 Å³; the perfect host's Zr +2.73 e and 9.8 Å³", "elastic_dipole_eV": {"HSE06": [-0.1, 4.1, 1.5, -0.9, 0.4, 2.5], "DD-r²SCAN": [-1.2, 4.1, -0.4, -0.9, 0.7, 2.6], "r²SCAN": [-0.9, 4.0, -0.2, -0.8, 0.7, 2.5]}, "relaxation_volume_Å3": {"HSE06": 0.9, "DD-r²SCAN": -0.8, "r²SCAN": -0.6}, "relaxation_volume_with_the_Fermi_level_at_the_conduction_band_Å3": {"HSE06": 0.3, "DD-r²SCAN": -0.5, "r²SCAN": -0.5}, "slopes_of_the_formation_energy": {"meV_per_%_of_biaxial_strain": {"(0 0 1)": {"HSE06": -24, "DD-r²SCAN": -31, "r²SCAN": -31}}, "meV_per_%_of_strain_under_uniaxial_stress": {"[1 0 0]": {"HSE06": 21, "DD-r²SCAN": 34, "r²SCAN": 29}}}}, {"charge": -1, "net_spin_μB": 0, "structure_in_HSE06": {"point_group_within_0.1_Å": "1", "in_words": "One H lies between the sites, with 2 Zr at 1.99 to 2.05 Å, 4 O at 2.14 to 2.26 Å and 1 Zr at 2.41 Å. The host's other largest moves are O by 0.33 Å.", "nearest_atoms_Å": ["H 0.00 0.00 0.00", "Zr -0.43 -0.09 2.00", "Zr 0.03 1.94 -0.45", "O -1.18 -1.66 0.73", "O -1.80 1.04 0.52", "O 1.42 0.77 -1.44", "O 0.70 1.55 1.50", "Zr -2.17 -0.51 -0.91"]}, "Bader_charges_and_volumes_in_HSE06": "H -0.50 e and 5.7 Å³", "elastic_dipole_eV": {"HSE06": [6.9, 1.7, -0.2, 2.3, -3.1, -0.3], "DD-r²SCAN": [8.0, 1.3, 1.6, 2.6, -2.8, 0.2], "r²SCAN": [7.8, 1.3, 1.8, 2.4, -2.8, 0.1]}, "relaxation_volume_Å3": {"HSE06": 2.8, "DD-r²SCAN": 4.5, "r²SCAN": 4.7}, "relaxation_volume_with_the_Fermi_level_at_the_conduction_band_Å3": {"HSE06": 3.3, "DD-r²SCAN": 4.2, "r²SCAN": 4.5}, "slopes_of_the_formation_energy": {"meV_per_%_of_biaxial_strain": {"(0 0 1)": {"HSE06": -101, "DD-r²SCAN": -86, "r²SCAN": -82}}, "meV_per_%_of_strain_under_uniaxial_stress": {"[1 0 0]": {"HSE06": -78, "DD-r²SCAN": -89, "r²SCAN": -87}}}}], "levels": [{"transition": "(+1/-1)", "above_the_valence_band_eV": {"HSE06": 4.02, "DD-r²SCAN": 4.41, "r²SCAN": 3.22}, "growth_of_its_distance_from_the_valence_band_meV_per_GPa": {"HSE06": 6, "DD-r²SCAN": 16, "r²SCAN": 16}, "growth_of_its_distance_from_the_conduction_band_meV_per_GPa": {"HSE06": -9, "DD-r²SCAN": -15, "r²SCAN": -16}}], "agreement_of_the_methods": "Each of the defect's volumes and slopes has 3 methods. Of the 9 that aren't close to zero, they differ on the sign of 1 (the volume of the charge +1), and their range is a median 37% of the largest size. They agree on the order of the charges' volumes.", "series_in_HSE06": {"hydrostatic_pressure": {"volume_change_%": [-1.5, 0.0, 1.5], "pressure_GPa": [2.91, 0.0, -3.05], "band_gap_eV": [5.294, 5.296, 5.311], "charge_+1": {"change_in_formation_energy_meV": [2, 0, -30], "the_same_at_the_conduction_band_meV": [0, 0, -15], "mean_distance_from_H_to_its_1_nearest_O_Å": [0.973, 0.974, 0.975]}, "charge_-1": {"change_in_formation_energy_meV": [67, 0, -44], "mean_distance_from_H_to_its_2_nearest_Zr_Å": [1.995, 2.018, 2.048]}, "(+1/-1)_above_the_valence_band_eV": [4.055, 4.023, 4.016]}, "biaxial_strain_on_(0 0 1)": {"strain_%": [-2.0, -1.0, 0.0, 1.0, 2.0], "stress_GPa": [-8.19, -4.09, 0.0, 3.97, 7.74], "volume_change_per_unit_strain": 1.05, "band_gap_eV": [5.553, 5.396, 5.296, 5.226, 5.17], "rise_of_the_valence_top_beyond_its_mean_slope_meV": [-42, -12, 0, -10, -36], "charge_+1": {"change_in_formation_energy_meV": [38, 19, 0, -28, -65], "the_same_at_the_conduction_band_meV": [294, 119, 0, -98, -191], "mean_distance_from_H_to_its_1_nearest_O_Å": [0.977, 0.975, 0.974, 0.973, 0.973]}, "charge_-1": {"change_in_formation_energy_meV": [159, 98, 0, -94, -176], "mean_distance_from_H_to_its_2_nearest_Zr_Å": [2.242, 2.141, 2.018, 2.002, 1.991]}, "(+1/-1)_above_the_valence_band_eV": [4.084, 4.062, 4.023, 3.99, 3.967]}, "uniaxial_stress_along_[1 0 0]": {"strain_%": [-1.0, 0.0, 1.0], "stress_GPa": [-2.3, 0.0, 2.43], "volume_change_per_unit_strain": 0.47, "band_gap_eV": [5.296, 5.296, 5.285], "charge_+1": {"change_in_formation_energy_meV": [-24, 0, 16], "the_same_at_the_conduction_band_meV": [-24, 0, 5], "mean_distance_from_H_to_its_1_nearest_O_Å": [0.973, 0.974, 0.975]}, "charge_-1": {"change_in_formation_energy_meV": [80, 0, -75], "mean_distance_from_H_to_its_2_nearest_Zr_Å": [2.011, 2.018, 2.019]}, "(+1/-1)_above_the_valence_band_eV": [4.075, 4.023, 3.977]}}, "run_times": ["HSE06 relaxation and search for lower states of the perfect supercell, in the DFT code (144 atoms): 37 s on one H200.", "HSE06 relaxation and search for lower states, in the DFT code, 2 runs (145 atoms): 36 s each on one H200.", "HSE06 relaxations and searches for lower states under strain of the perfect supercell, in the DFT code, 2 runs (144 atoms): 54 to 107 s each on one H100.", "HSE06 relaxations and searches for lower states under strain of the perfect supercell, in the DFT code (144 atoms): 51 s on one H200.", "HSE06 relaxations and searches for lower states under strain, in the DFT code (145 atoms): 235 s on one H100.", "HSE06 relaxations and searches for lower states under strain, in the DFT code (145 atoms): 203 s on one H200.", "DD-r²SCAN relaxation and search for lower states of the perfect supercell, in the DFT code (144 atoms): 49 s on one H200.", "DD-r²SCAN relaxation and search for lower states, in the DFT code, 2 runs (145 atoms): 41 to 48 s each on one H200.", "r²SCAN relaxation and search for lower states of the perfect supercell, in the DFT code (144 atoms): 147 s on 8 vCPUs (AMD EPYC).", "r²SCAN relaxation and search for lower states, in the DFT code, 2 runs (145 atoms): 153 to 154 s each on 8 vCPUs (AMD EPYC)."]}